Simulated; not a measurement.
{"series": "Pairs of Si on a site of Hf with a defect on a site of Hf in zircon-type HfSiO4, at the charge -1", "what_changes": "the partner", "about": "These values are gathered from the members' own records, and the series may have further members that aren't given here. A pair of members is compared in the methods that have both. The methods disagree on it if two put it in opposite orders, each by more than any stated margin, and it's otherwise too close to tell if one is within that margin. Signs are counted likewise. A percentage is null where the mean size is within the margin. Agreement between methods doesn't show that they're right.", "quantities": [{"quantity": "the relaxation volume with the Fermi level tied to the valence band's edge, in Å³", "methods_and_checks": ["Plane-wave PAW DFT, from supercells' stresses, with each method on its own lattice. Against measurements, and as a share of their mean size, HSE06 missed the volumes of 12 dopants in Si, Ge, GaAs and diamond by 20% on average, the pressure shifts of 16 levels in Si, Ge, GaAs and InP by 19%, and the traceless dipoles of 6 defects in Si and diamond by 26%, with every clear sign right. Most of those levels' shifts are largely the band's own. No other host was checked, and so no oxide or nitride."], "members": [{"member": "La on a site of Hf", "HSE06": 9.0, "DD-r²SCAN": 8.5, "r²SCAN": 8.8}, {"member": "Ti on a site of Hf", "HSE06": -9.2, "DD-r²SCAN": -9.7, "r²SCAN": -9.5}, {"member": "a vacancy of Hf", "HSE06": 7.4, "DD-r²SCAN": 5.6, "r²SCAN": 5.2}], "agreement": {"margin": 0.7, "all methods": {"on_each_member's_sign": {"agree": 3, "disagree": 0}, "on_each_pair's_order": {"agree": 3, "disagree": 0}}, "DD-r²SCAN against HSE06": {"on_each_member's_sign": {"agree": 3, "disagree": 0}, "on_each_pair's_order": {"agree": 3, "disagree": 0}, "mean_difference": -0.933, "mean_absolute_difference_as_percent_of_the_mean_size": 10.9, "mean_absolute_difference_in_changes_between_members_as_percent_of_their_mean_size": 7.1}, "r²SCAN against HSE06": {"on_each_member's_sign": {"agree": 3, "disagree": 0}, "on_each_pair's_order": {"agree": 3, "disagree": 0}, "mean_difference": -0.9, "mean_absolute_difference_as_percent_of_the_mean_size": 10.5, "mean_absolute_difference_in_changes_between_members_as_percent_of_their_mean_size": 11.0}}}]}